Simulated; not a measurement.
{"formula": "Sc3CS2", "space_group": "C2/m", "property": "orbital make-up of the electronic states", "method": {"name": "r²SCAN, with Löwdin's projections of the states", "program": "our DFT code", "known_error": "In our tests on 61 crystals, our DFT code and VASP agreed within 0.05 eV on a centre and 1 point on a share nine times in ten, but another choice of orbitals often changes a share by 10 to 60% of itself, and typically moves a centre by 0.1 eV, or by 0.3 for an early metal's d and 0.7 for a metal's p."}, "notes": ["Our DFT code projects the states on free atoms' orbitals, made orthogonal by Löwdin's method, and our own script averages over energy, so counts and shares are approximate.", "A shell's centre is the mean energy of the middle 80% of its filled states, over all its element's atoms, and its marks are the means around their 10% and 90% points. Its count includes its share of the bonds, so a formally empty shell has one too.", "Energies are from the Fermi level, and states are counted down to −17 eV. A shell may have gaps between its marks, so its centre is a mean and needn't be a level. Weight in a distant band can pull a mark far out, and the centre too.", "Densities of states are of both spins, and are converged to about 5%, except beside narrow peaks and in dips. Those at the Fermi level are averaged over about 0.1 eV, so beside a steep edge they take in its tail.", "The rest of the states lies in shells that aren't named, such as most elements' outer s, or in no orbital, as between the atoms. Most metals' empty p shells aren't projected on, so their neighbours' counts and shares take in part of that weight.", "The d shell of Sc is wide enough to take in part of the neighbours' states, so its weight in the filled states and at the Fermi level can be too high."], "caution": "The crystal's structure or ground state is in some doubt; see the notes after the results.", "values": {"filled_shells": {"Sc 3d": {"electrons_per_atom": 1.8, "centre_eV": null, "lower_mark_eV": null, "upper_mark_eV": -0.7}, "C 2p": {"electrons_per_atom": 3.5, "centre_eV": -2.61, "lower_mark_eV": -3.8, "upper_mark_eV": -2.2}, "S 3p": {"electrons_per_atom": 4.8, "centre_eV": -5.1, "lower_mark_eV": -6.4, "upper_mark_eV": -3.5}}, "states_at_the_fermi_level_per_eV_per_atom": 0.31, "mean_states_per_eV_per_atom_in_ranges_from_the_fermi_level": {"−1.5 to 0 eV": 0.11, "−0.3 to 0 eV": 0.25, "0 to 0.3 eV": 0.37, "0 to 1.5 eV": 0.47}, "shares_at_the_fermi_level_percent": {"Sc 3d": 87, "S 3p": 5, "C 2p": 3, "the rest": 5}, "states_at_the_fermi_level_per_eV_per_atom_of_its_element": {"Sc 3d": 0.53, "C 2p": 0.059, "S 3p": 0.049}}, "structure": {"cell": {"a": 6.132, "b": 10.614, "c": 6.268, "beta": 109.12}, "sites": [["Sc", "4i", 0.2889, 0, 0.7847], ["Sc", "8j", 0.2466, 0.3194, 0.7825], ["C", "4g", 0, 0.3328, 0], ["S", "2a", 0, 0, 0], ["S", "2d", 0, 0.5, 0.5], ["S", "4h", 0, 0.1606, 0.5]], "relaxed_in": "r²SCAN", "starting_structure": "a guess, made by putting other elements into another crystal's structure, and relaxing or resizing it with learned potentials"}, "ground_state": {"method": "r²SCAN", "program": "our DFT code", "energy_above_hull_meV_per_atom": 0, "magnetic_order": "none"}, "notes_on_the_results": {"notes": ["Part of Sc 3d lies far down, among the s bands, which pull its lower mark down to −9.6 eV, and can pull its centre too, which comes out at −3.71 eV, so neither is given as a value.", "Within 1.5 eV of the Fermi level the density of states, per eV and atom and averaged over about 0.1 eV, is highest (0.74) at the upper end of that range. Unaveraged, it is under 0.002, as in a gap or a very light band, from about −1.63 to −1.28 eV.", "The remaining notes are on the crystal's structure and ground state.", "Learned potentials relaxed some other structures of this formula and put them higher, and DFT didn't calculate them, so one may still be lower."]}, "run_times": {"this_property": ["Our DFT code, r²SCAN single point with density of states (12 atoms, 294 k-points, 1,859-point k-mesh for the density of states): 37 s on 16 vCPUs (AMD EPYC)."]}}